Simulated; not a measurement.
{"material": "F-43m ZnSe(100) on P4₂/nmc ZrO₂(001)", "family": "junctions of semiconductors and insulators", "design": {"substrate": "ZrO2 P4_2/nmc", "film": "ZnSe", "fit": 1}, "method": "One abrupt interface between two stoichiometric slabs in vacuum, at 0 K, with the film strained to the substrate. Each crystal was relaxed beforehand in r²SCAN+rVV10 in VASP. The learned potential PET-MAD ranked its faces and endings, and with D3 chose the arrangement, and but for a ferromagnet set the film's thinning and inner displacements and each slab's far face, which DFT holds as they are. r²SCAN+rVV10 in our DFT code (PAW, 480 eV, dipole correction) relaxed up to 6 Å on each side of the interface, and the same atoms of each slab alone, for up to three pairs of endings. The values are those of the pair with the highest work of separation less what its two cuts cost in the potential. Band edges are those of the unstrained bulk crystals in HSE06, plus any spin–orbit shift from r²SCAN in VASP, lined up by the atoms' potentials in each slab's middle, and followed to the interface along any field there.", "check_against_measurements": {"summary": "The valence offsets were compared with published measurements on 103 pairs, whatever face was measured, and the conduction offsets on 40, many of them derived from measured gaps. They were 0.91 and 0.93 eV off (root mean square). Half of the valence offsets were within 0.38 eV, but 19 missed by over 1 eV, and the worst by 3.9 eV. Sorted afterwards, those with a face that is said to be made neutral by a partly filled plane, or with a warning of a field, did no better than predicting no change, and those with a gap of over 6 eV were about 1.2 eV off. The work and the dipole are unchecked. About a fifth of the library was added after this comparison: most of its magnets, ordered alloys and semimetals, every crystal of over 24 atoms, and those with Pr, Nd or a noble gas.", "properties": {"valence offset": {"bar": "missed, with a mean error in a change of 0.92 eV, against a bar of 0.35 and 1.76 for predicting no change", "least_change_taken_as_resolved": "0.95 eV"}, "conduction offset": {"bar": "missed, with a mean error in a change of 0.70 eV, against a bar of 0.35 and 1.42 for predicting no change", "least_change_taken_as_resolved": "0.95 eV"}}}, "known_limit": "Where a line on other endings gives only their values, their warnings weren't printed. Such an ending may have a field, charge in its bands, next to no gap or rearranged atoms, as about half of those in a test of junctions did. Our DFT code often warns that a k-mesh, which is shifted off Γ, lacks the crystal's symmetry. For 107 bulk crystals with that warning, the HSE06 gaps were within 0.1 eV of VASP's. Its effect on the slabs is untested.", "warnings": ["ZnSe's bare levels, and so the dipole, are those of its partly filled plane, and may be far from a real surface's.", "Nothing tests whether the two crystals would react, or whether this interface could be grown. Other faces, endings or oxygen contents can give very different values."], "substrate": {"formula": "ZrO2", "space_group": "P4_2/nmc", "lattice_lengths_A": [3.596, 3.596, 5.201], "face": "(001)", "cells_in_the_ending": 1, "outer_planes_before_relaxing": "O, Zr at 1.0 Å, O at 2.1 Å, O at 2.6 Å", "hse06_gap_eV": 5.69, "spin_orbit_coupling_included": true, "bare_ionisation_energy_eV": 8.9, "bare_electron_affinity_eV": 3.21}, "film": {"formula": "ZnSe", "space_group": "F-43m", "lattice_lengths_A": [5.645, 5.645, 5.645], "face": "(100)", "cells_in_the_ending": 2, "outer_planes_before_relaxing": "Zn, Se₂ at 1.4 Å, Zn₂ at 2.8 Å", "hse06_gap_eV": 2.34, "spin_orbit_coupling_included": true, "bare_ionisation_energy_eV": 5.86, "bare_electron_affinity_eV": 3.52}, "fit": "4 cells of ZnSe(100) on 5 of ZrO₂(001), with [01-1] along [120], in 64.7 Å² and 161 atoms; the film is strained by +0.7% and +0.7% in the plane and −0.8% along its normal", "values": {"valence_offset_eV": 3.76, "conduction_offset_eV": 0.41, "work_of_separation_J_per_m2": 0.45, "shortest_distance_across_A": 2.02, "interface_dipole_eV": 0.73, "alignment": "staggered (type II), with the lower conduction edge in ZrO₂ and the higher valence edge in ZnSe"}, "standard_errors": {}, "definitions": {"valence_offset_eV": "The film's valence edge less the substrate's.", "conduction_offset_eV": "The film's conduction edge less the substrate's.", "work_of_separation_J_per_m2": "The energy to part the interface into two relaxed slabs, with the film still strained.", "shortest_distance_across_A": "The shortest distance between an atom of the substrate and one of the film.", "interface_dipole_eV": "How far joining raises the film's levels against the substrate's, from where a common vacuum level puts them."}, "search": ["the learned potential PET-MAD, with D3's dispersion, relaxed 32 placings of 2 pairs of endings, and has a work of separation of 0.54 J/m² for this one", "ZrO₂ ends, before relaxing and in one cell of its face, in O, Zr at 1.0 Å, O at 2.1 Å, O at 2.6 Å", "ZnSe(100) is made neutral by a partly filled outer plane, and ends, before relaxing and in 2 cells of its face, in Zn, Se₂ at 1.4 Å, Zn₂ at 2.8 Å"], "other_endings": ["in the same DFT with ZnSe ending in Se, Zn₂ at 1.4 Å, Se₂ at 2.8 Å, which ranks 0.22 J/m² behind: valence offset +2.52 eV, conduction offset −0.83 eV, dipole +0.82 eV and work of separation 0.53 J/m²"], "bonding": "shortest distance across 2.02 Å (Zn–O, the film's atom first); contacts within 1.17 times their covalent radii and 0.7 Å of both atoms' shortest: Zn–O 4.6 per nm² at 2.02–2.13 Å, Se–Zr 3.1 per nm² at 3.33–3.38 Å", "structure": {"cell_A": [[3.596, 7.192, 0.0], [-7.192, 3.596, 0.0], [0.0, 0.0, 50.4]], "symbols": "O Zr O O Zr O O Zr O O Zr O O Zr O O Zr O O Zr O O Zr O O Zr O O Zr O O Zr O O Zr O O Zr O O Zr O O Zr O O Zr O O Zr O O Zr O O Zr O O Zr O O Zr O O Zr O O Zr O O Zr O O Zr O O Zr O O Zr O O Zr O O Zr O O Zr O O Zr O O Zr O O Zr O O Zr O O Zr O Zn Se Se Zn Zn Se Se Zn Zn Se Se Zn Zn Se Se Zn Zn Se Se Zn Zn Se Se Zn Zn Se Se Zn Zn Se Se Zn Zn Se Se Zn Zn Se Se Zn Zn Se Se Zn Zn Se Se Zn Zn Se Se Zn Zn Se Se Zn", "substrate_atoms": 105, "positions_from_the_learned_potential_A": [[-1.82, 3.6, 6.7], [-1.81, 5.4, 7.65], [-3.61, 5.4, 8.58], [-1.81, 3.6, 9.31], [-3.61, 3.6, 10.28], [-3.6, 5.4, 11.29], [-1.8, 3.6, 11.89], [-1.8, 5.39, 12.9], [-3.6, 5.39, 13.95], [-1.8, 3.6, 14.46], [-3.6, 3.6, 15.51], [-3.6, 5.39, 16.55], [-1.8, 3.6, 17.06], [-1.8, 5.39, 18.11], [-3.59, 5.46, 19.12], [-1.8, 3.66, 19.77], [-3.61, 3.55, 20.73], [-3.68, 5.4, 21.69], [-1.87, 3.57, 22.52], [-1.92, 5.45, 23.27], [-3.62, 5.66, 24.25], [-1.82, 7.2, 6.7], [-1.81, 9.0, 7.65], [-3.61, 9.0, 8.58], [-1.81, 7.2, 9.31], [-3.61, 7.19, 10.28], [-3.6, 8.99, 11.29], [-1.8, 7.19, 11.89], [-1.8, 8.99, 12.9], [-3.6, 8.99, 13.95], [-1.8, 7.19, 14.46], [-3.6, 7.19, 15.51], [-3.6, 8.99, 16.55], [-1.8, 7.19, 17.06], [-1.8, 8.99, 18.11], [-3.59, 9.02, 19.14], [-1.78, 7.25, 19.71], [-3.57, 7.23, 20.69], [-3.61, 9.01, 21.71], [-1.89, 7.27, 22.37], [-2.0, 8.97, 23.46], [-3.79, 9.22, 24.25], [-5.41, 3.6, 6.7], [-5.41, 5.4, 7.65], [-0.02, 1.81, 8.58], [-5.41, 3.6, 9.31], [3.58, 7.19, 10.28], [-0.01, 1.8, 11.29], [-5.4, 3.6, 11.89], [-5.39, 5.39, 12.9], [0.0, 1.8, 13.95], [-5.39, 3.6, 14.46], [0.0, 0.0, 15.51], [0.0, 1.8, 16.55], [-5.39, 3.6, 17.06], [-5.39, 5.39, 18.11], [-0.0, 1.87, 19.14], [-5.41, 3.64, 19.75], [3.58, 7.19, 20.72], [0.0, 1.78, 21.72], [-5.32, 3.53, 22.49], [-5.35, 5.39, 23.3], [0.03, 1.66, 24.27], [1.78, 3.6, 6.7], [1.78, 5.4, 7.65], [-0.02, 5.4, 8.58], [1.78, 3.6, 9.31], [-0.02, 3.6, 10.28], [-0.01, 5.4, 11.29], [1.8, 3.6, 11.89], [1.8, 5.39, 12.9], [0.0, 5.39, 13.95], [-5.39, 7.19, 14.46], [0.0, 3.6, 15.51], [0.0, 5.39, 16.55], [-5.39, 7.19, 17.06], [1.8, 5.39, 18.11], [0.01, 5.44, 19.14], [1.79, 3.65, 19.75], [0.01, 3.59, 20.73], [-0.1, 5.41, 21.73], [1.68, 3.64, 22.48], [1.63, 5.44, 23.4], [-0.22, 5.61, 24.34], [1.78, 7.2, 6.7], [-1.81, 1.8, 7.65], [-3.61, 1.81, 8.58], [1.78, 7.2, 9.31], [-0.02, 7.19, 10.28], [-0.01, 8.99, 11.29], [1.8, 7.19, 11.89], [-1.8, 1.8, 12.9], [-3.6, 1.8, 13.95], [1.8, 7.19, 14.46], [0.0, 7.19, 15.51], [-3.6, 1.8, 16.55], [1.8, 7.19, 17.06], [-1.8, 1.8, 18.11], [-3.6, 1.87, 19.15], [1.8, 7.24, 19.71], [0.01, 7.2, 20.72], [-3.5, 1.78, 21.73], [1.75, 7.18, 22.4], [-1.88, 1.77, 23.39], [-0.05, 8.67, 24.36], [1.81, 7.96, 43.7], [-0.78, 2.78, 43.59], [-4.59, 4.16, 43.59], [-4.48, 8.86, 42.14], [-6.28, 5.27, 42.14], [-3.6, 10.66, 40.72], [-5.38, 7.06, 40.72], [1.81, 7.96, 39.32], [-1.79, 9.76, 39.32], [-0.89, 2.57, 37.92], [-4.48, 4.37, 37.92], [-4.48, 8.86, 36.52], [-6.28, 5.27, 36.52], [-3.59, 10.66, 35.12], [-5.38, 7.07, 35.12], [-3.59, 6.17, 33.72], [0.01, 4.37, 33.72], [-0.89, 2.57, 32.32], [-4.48, 4.37, 32.32], [-4.5, 8.84, 30.89], [-6.25, 5.29, 30.9], [-3.55, 10.66, 29.57], [-5.34, 7.04, 29.45], [-3.59, 6.05, 27.93], [0.05, 4.49, 28.1], [-1.39, 2.9, 26.85], [-4.71, 4.24, 26.62], [0.41, 1.61, 26.22], [-3.59, 6.17, 43.7], [-2.58, 8.17, 43.59], [0.81, 5.96, 43.59], [-2.69, 3.47, 42.14], [-0.89, 7.06, 42.14], [-1.8, 5.27, 40.72], [0.02, 8.86, 40.72], [-3.59, 6.17, 39.32], [0.01, 4.37, 39.32], [-2.69, 7.96, 37.92], [0.91, 6.17, 37.92], [-2.69, 3.47, 36.52], [-0.89, 7.07, 36.52], [-1.79, 5.27, 35.12], [0.01, 8.86, 35.12], [1.81, 7.96, 33.72], [-1.79, 9.76, 33.72], [-2.69, 7.96, 32.32], [0.91, 6.17, 32.32], [-2.67, 3.49, 30.9], [-0.91, 7.05, 30.92], [-1.81, 5.3, 29.5], [-0.05, 8.88, 29.58], [1.81, 8.07, 28.26], [-1.86, 9.63, 28.07], [-2.48, 7.79, 26.58], [1.45, 6.11, 26.86], [-0.33, 7.17, 25.79]], "relaxed_positions_A": [[-1.82, 3.6, 6.7], [-1.81, 5.4, 7.65], [-3.61, 5.4, 8.58], [-1.81, 3.6, 9.31], [-3.61, 3.6, 10.28], [-3.6, 5.4, 11.29], [-1.8, 3.6, 11.89], [-1.8, 5.39, 12.9], [-3.6, 5.39, 13.95], [-1.8, 3.6, 14.46], [-3.6, 3.6, 15.51], [-3.6, 5.39, 16.55], [-1.8, 3.6, 17.06], [-1.8, 5.39, 18.11], [-3.59, 5.41, 19.11], [-1.79, 3.61, 19.75], [-3.61, 3.56, 20.73], [-3.64, 5.41, 21.66], [-1.83, 3.58, 22.51], [-1.92, 5.46, 23.27], [-3.62, 5.7, 24.22], [-1.82, 7.2, 6.7], [-1.81, 9.0, 7.65], [-3.61, 9.0, 8.58], [-1.81, 7.2, 9.31], [-3.61, 7.19, 10.28], [-3.6, 8.99, 11.29], [-1.8, 7.19, 11.89], [-1.8, 8.99, 12.9], [-3.6, 8.99, 13.95], [-1.8, 7.19, 14.46], [-3.6, 7.19, 15.51], [-3.6, 8.99, 16.55], [-1.8, 7.19, 17.06], [-1.8, 8.99, 18.11], [-3.6, 8.98, 19.12], [-1.78, 7.21, 19.69], [-3.57, 7.25, 20.7], [-3.56, 9.02, 21.68], [-1.86, 7.28, 22.35], [-1.98, 8.98, 23.46], [-3.76, 9.25, 24.22], [-5.41, 3.6, 6.7], [-5.41, 5.4, 7.65], [-0.02, 1.81, 8.58], [-5.41, 3.6, 9.31], [3.58, 7.19, 10.28], [-0.01, 1.8, 11.29], [-5.4, 3.6, 11.89], [-5.39, 5.39, 12.9], [0.0, 1.8, 13.95], [-5.39, 3.6, 14.46], [0.0, 0.0, 15.51], [0.0, 1.8, 16.55], [-5.39, 3.6, 17.06], [-5.39, 5.39, 18.11], [-0.0, 1.81, 19.12], [-5.4, 3.6, 19.73], [3.57, 7.21, 20.72], [0.06, 1.79, 21.7], [-5.27, 3.54, 22.48], [-5.35, 5.4, 23.29], [0.05, 1.64, 24.25], [1.78, 3.6, 6.7], [1.78, 5.4, 7.65], [-0.02, 5.4, 8.58], [1.78, 3.6, 9.31], [-0.02, 3.6, 10.28], [-0.01, 5.4, 11.29], [1.8, 3.6, 11.89], [1.8, 5.39, 12.9], [0.0, 5.39, 13.95], [-5.39, 7.19, 14.46], [0.0, 3.6, 15.51], [0.0, 5.39, 16.55], [-5.39, 7.19, 17.06], [1.8, 5.39, 18.11], [0.0, 5.39, 19.13], [1.8, 3.61, 19.73], [0.02, 3.61, 20.74], [-0.08, 5.42, 21.72], [1.71, 3.67, 22.48], [1.63, 5.46, 23.44], [-0.24, 5.63, 24.31], [1.78, 7.2, 6.7], [-1.81, 1.8, 7.65], [-3.61, 1.81, 8.58], [1.78, 7.2, 9.31], [-0.02, 7.19, 10.28], [-0.01, 8.99, 11.29], [1.8, 7.19, 11.89], [-1.8, 1.8, 12.9], [-3.6, 1.8, 13.95], [1.8, 7.19, 14.46], [0.0, 7.19, 15.51], [-3.6, 1.8, 16.55], [1.8, 7.19, 17.06], [-1.8, 1.8, 18.11], [-3.6, 1.83, 19.13], [1.79, 7.2, 19.7], [0.0, 7.22, 20.73], [-3.48, 1.79, 21.71], [1.77, 7.19, 22.41], [-1.87, 1.78, 23.42], [-0.04, 8.66, 24.34], [1.82, 7.94, 43.64], [-0.77, 2.75, 43.53], [-4.57, 4.14, 43.53], [-4.47, 8.84, 42.08], [-6.27, 5.24, 42.08], [-3.58, 10.64, 40.66], [-5.36, 7.04, 40.66], [1.82, 7.94, 39.26], [-1.77, 9.74, 39.26], [-0.87, 2.55, 37.86], [-4.47, 4.35, 37.86], [-4.47, 8.84, 36.46], [-6.27, 5.25, 36.46], [-3.57, 10.64, 35.06], [-5.37, 7.04, 35.06], [-3.57, 6.14, 33.66], [0.02, 4.35, 33.66], [-0.87, 2.55, 32.26], [-4.47, 4.35, 32.26], [-4.48, 8.82, 30.84], [-6.24, 5.27, 30.86], [-3.54, 10.65, 29.51], [-5.34, 7.02, 29.38], [-3.58, 6.02, 27.89], [0.06, 4.47, 28.03], [-1.4, 2.88, 26.73], [-4.69, 4.2, 26.54], [0.42, 1.55, 26.24], [-3.57, 6.15, 43.64], [-2.57, 8.15, 43.53], [0.82, 5.94, 43.53], [-2.67, 3.44, 42.08], [-0.88, 7.04, 42.08], [-1.78, 5.25, 40.66], [0.03, 8.84, 40.66], [-3.57, 6.14, 39.26], [0.02, 4.35, 39.26], [-2.67, 7.94, 37.86], [0.92, 6.14, 37.86], [-2.67, 3.45, 36.46], [-0.87, 7.04, 36.46], [-1.77, 5.25, 35.06], [0.02, 8.84, 35.06], [1.82, 7.94, 33.66], [-1.77, 9.74, 33.66], [-2.67, 7.94, 32.26], [0.92, 6.14, 32.26], [-2.66, 3.47, 30.85], [-0.9, 7.02, 30.88], [-1.79, 5.27, 29.44], [-0.03, 8.85, 29.52], [1.82, 8.04, 28.2], [-1.84, 9.61, 28.04], [-2.48, 7.77, 26.52], [1.5, 6.07, 26.76], [-0.32, 7.16, 25.79]], "largest_force_eV_per_A": 0.077}, "run_times": ["structure search with the learned potential PET-MAD and D3 (161 atoms): 312 s on 16 vCPUs (AMD EPYC).", "r²SCAN+rVV10 potentials and edges of a bulk crystal in our DFT code, 2 runs (2 to 6 atoms): 4 to 5 s each on 16 vCPUs (AMD EPYC, Intel Xeon).", "HSE06 band edges of a bulk crystal in our DFT code, 2 runs (2 to 6 atoms): 6 s each on 16 vCPUs (AMD EPYC).", "r²SCAN+rVV10 relaxation of a slab in our DFT code, 5 runs (56 to 161 atoms): 40 to 471 s each on 16 vCPUs (AMD EPYC, Intel Xeon).", "r²SCAN+rVV10 single point of a slab in our DFT code, 5 runs (56 to 161 atoms): 66 to 687 s each on 16 vCPUs (AMD EPYC, Intel Xeon)."]}